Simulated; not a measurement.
{"property": "local vibrational modes of a defect", "host": "β-Ga₂O₃", "formula": "Ga2O3", "defect": "N on a site of O", "symbol": "N_O", "charge": "0", "space_group_of_the_host": "C2/m", "series": ["Local modes of an atom on a site of O in β-Ga₂O₃", "Local modes of N_O in β-Ga₂O₃, by charge", "Local modes of N_O(0) across hosts"], "method": "Every value is calculated by DFT, and not measured, in the plane-wave PAW program VASP 6.6.1, and is in the meta-GGA r²SCAN unless it's under another method's name. The cell has 80 sites, on the lattice of r²SCAN in our DFT code, with one mean-value k-point, a cutoff of 500 eV and the PAW files Ga_d_GW, N_GW_new and O_GW_new. Each run began with a rough one in PBEsol. The form and spin that it starts from were the lowest at this charge in HSE06, in a search of many sites, shapes and spins in our DFT code, on an earlier build, in which this charge is stable for some Fermi levels. That leaves out states whose carrier spreads into the host's bands. Such a search misses a lower form in about 4% of cases. r²SCAN relaxed that start, and moved the light atom (N#1) by ±0.02 Å along three axes. The other force constants began as the perfect supercell's in r²SCAN, with guessed springs for new bonds. Those that a local mode needs were then calculated, by further moves along it, until at least 95% of it lay along calculated moves. That analysis is by our own code. To compare methods, the screened hybrid HSE06 and the GGAs PBEsol and RPBE were each set to relax the defect in that cell, and to move one light atom there along its stiffest axis. All keep that one lattice. Each method's own would change its values. There is no dispersion term, spin–orbit coupling, temperature or zero-point expansion of the lattice.", "lab_check": "For modes of heavier atoms, r²SCAN passed a check against 45 measured lines in semiconductors, with none in an oxide. It found no mode for one. Its harmonic values of the rest were 2.0% off on average and 9% at worst, and its changes between defects in one host were 8% off, with the right sign in 269 of the 270 that were over 3%. HSE06 was about 2% off, and PBEsol and RPBE 3 to 4% too low. Over both H and heavier atoms, 45 isotope shifts were 4.6% off. Most of the measured lines were read in abstracts, reviews and tables, and no mode in a gap of the host's bands was among them.", "known_error": "In 95 defects in oxides, nitrides and other crystals with wide gaps, a cell of about twice this size changed local modes by 0.5% on average and 2.6% at most, but for one that relaxed otherwise. A 2×2×2 k-mesh changed those of about 120 defects by 0.2% on average and 3% at most. Harder PAW files at 950 eV changed 115 defects' modes by 0.5% on average and 7% at most. Moving every atom changed three defects' by at most 0.2%. A mode near a band's edge can count as local in one cell and not in another, and one can be missed if it's weakly localised, above all in a gap, or if it lies mostly on a displaced neighbour. Under 1,000 cm⁻¹ HSE06's values, which come from its forces, are now and then rough. ", "definitions": "A local mode here lies outside the perfect crystal's phonon bands (over 1% above their top, or in a gap and 2.5% clear of them), and has at least 30% of its kinetic energy on the light atoms and their neighbours. The defect's other atoms may have modes of their own, which are given apart, and only where they were calculated and lie over 2% above the bands. The point group is that of the atoms within about 3 Å of the defect, to 0.05 Å. Modes that it makes degenerate are given as one, at their mean, since the cell's shape and its k-points can split them, and can lower the point group too. Wavenumbers are harmonic unless they're called anharmonic, and are for each element's commonest isotope. Whether a mode shows in infrared absorption or Raman scattering isn't calculated. A light atom's force constants and own wavenumbers are with every other atom held, along its three principal axes, and aren't lines of a spectrum. Its quartiles are those of the wavenumbers among which its kinetic energy along that axis is shared once all atoms move. Inside the host's bands these are rough, since they rest mostly on the perfect crystal's force constants, and are no sharp lines. A small v is a vacancy.", "structure_in_r²SCAN": {"shape": "One N lies on a 3-fold site of O, with 3 Ga at 1.88 to 1.95 Å.", "point_group": "Cs", "atoms_Å": {"N#1": "0.000 0.000 0.000", "Ga#2": "-1.032 -1.542 -0.304", "Ga#3": "-1.034 1.541 -0.306", "Ga#4": "1.925 0.002 0.312"}, "largest_force_left_eV/Å": 0.005}, "electrons_in_r²SCAN": {"net_spin_μB": 1, "moments_in_the_atoms'_spheres_μB": {"N#1": 0.64}, "least_gap_within_one_spin_at_the_k_point_eV": 2.48, "energies_of_other_net_spins_above_it_unrelaxed_eV": {"3 μB": 3.98}}, "top_of_the_host's_phonon_bands_in_r²SCAN": "809 cm⁻¹, from the force constants of a perfect cell of 170 sites. Those lack the long-range field of the longest longitudinal optical waves, which may lie higher, or in a gap. Without that field a gap among the optical bands can also close, and a mode in it then isn't listed.", "local_modes": "In r²SCAN none was found about N#1, whose motion is shared among the host's own modes, or only weakly localised.", "light_atoms_in_r²SCAN": [{"atom": "N#1", "neighbours_Å": {"Ga#2": 1.88, "Ga#3": 1.881, "Ga#4": 1.951}, "principal_axes": [{"axis": "0.01 1.00 0.00", "force_constant_eV/Å²": 25.6, "own_wavenumber_cm⁻¹": 706, "quartiles_cm⁻¹": [700, 750, 760]}, {"axis": "0.98 -0.01 0.21", "force_constant_eV/Å²": 24.8, "own_wavenumber_cm⁻¹": 695, "quartiles_cm⁻¹": [710, 730, 750]}, {"axis": "0.21 0.00 -0.98", "force_constant_eV/Å²": 5.98, "own_wavenumber_cm⁻¹": 341, "quartiles_cm⁻¹": [290, 340, 360]}]}], "own_wavenumber_of_N#1_along_its_stiffest_axis": {"by_method_cm⁻¹": {"r²SCAN": 706, "HSE06": 706, "PBEsol": 692, "RPBE": 694}, "methods'_range_as_%_of_their_mean": 2.0}, "bonds_by_method_Å": {"mean from N#1 to Ga#2, Ga#3 and Ga#4": {"r²SCAN": 1.904, "HSE06": 1.905, "PBEsol": 1.895, "RPBE": 1.899}}, "host_crystal": {"primitive_cell_Å": ["0.0000 3.0398 0.0000", "-1.3888 0.0000 5.6410", "6.1283 -1.5199 0.0022"], "supercell_matrices": {"80 sites": [[-1, 1, -1], [2, 0, -1], [-3, -1, -1]]}}, "run_times": ["r²SCAN relaxation, force constants and local modes, in VASP, in the small cell (80 atoms): 1,873 s on 16 vCPUs (AMD EPYC).", "HSE06 relaxation and displacements, in VASP, in the small cell (80 atoms): 3,434 s on 32 vCPUs (AMD EPYC).", "PBEsol relaxation and displacements, in VASP, in the small cell (80 atoms): 820 s on 16 vCPUs (Intel Xeon).", "RPBE relaxation and displacements, in VASP, in the small cell (80 atoms): 853 s on 16 vCPUs (AMD EPYC).", "r²SCAN single point at another spin, in VASP, in the small cell (80 atoms): 336 s on 16 vCPUs (Intel Xeon)."]}